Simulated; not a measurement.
{"formula": "Ce2GdRu2", "space_group": "C2/c", "property": "plasma frequency and Fermi velocity", "method": {"name": "r²SCAN", "program": "The DFT code and BoltzTraP2 26.3.1", "known_error": "In our tests on 28 metals, its plasma frequencies missed the measured ones by 13% in the median and were mostly too high, most of all in the magnets Fe and FeSn, at 1.7 and 2.6 times the measured."}, "notes": ["BoltzTraP2 interpolated the bands from 2538 irreducible k-points. The sums over the Fermi surface are at 300 K, without spin–orbit coupling. The plasma frequency is Drude's, unscreened. All electrons are taken to have one mean free path λ, which isn't calculated. Correlations that make electrons heavier are left out.", "These are the figures of the magnetic order that is given, and can change much with that order.", "Where Ce's 4f states lie at the Fermi level, their correlation can make the real velocity and plasma frequency far lower.", "The remaining notes are on the crystal's structure and ground state.", "r²SCAN leaves the 4f electron of trivalent Ce at the Fermi level, which can make an insulator a metal. A partly filled 4f shell has several states in r²SCAN, and a calculation can end in one that is up to 0.1 eV per atom above the lowest.", "r²SCAN can choose the wrong magnetic order in a metal."], "values": {"plasma_frequency_eV": 1.51, "rms_fermi_velocity_1e5_m_per_s": 1.7, "resistivity_times_mean_free_path_1e-16_ohm_m2": 40.4, "lowest_plasma_frequency_eV": 1.29, "highest_plasma_frequency_eV": 1.84, "resistivity_times_mean_free_path_along_best_axis_1e-16_ohm_m2": 29.4, "resistivity_times_mean_free_path_along_worst_axis_1e-16_ohm_m2": 49.9}, "structure": {"cell": {"a": 9.237, "b": 7.857, "c": 6.45, "beta": 99.99}, "sites": [["Ce", "8f", 0.1698, 0.0564, 0.4459], ["Gd", "4e", 0, 0.6315, 0.25], ["Ru", "8f", 0.1471, 0.2646, 0.1932]], "relaxed_in": "r²SCAN", "starting_structure": "a guess, made by putting other elements into another crystal's structure, and relaxing or resizing it with learned potentials"}, "ground_state": {"method": "r²SCAN", "program": "dft", "energy_above_hull_meV_per_atom": 19, "magnetic_order": "antiferromagnetic"}, "notes_on_the_results": {"notes": ["The plasma frequency is 1.84 eV at 24° from the normal to the ab plane, 1.34 at 7° from [10−1] and 1.29 along b, with a root mean square of 1.51. On their own k-mesh, these sums have 0.70 states per eV and atom at the Fermi level.", "The resistivity times λ is 29.4 × 10⁻¹⁶ Ω m² at 21° from the normal to the ab plane, 49.6 along b and 49.9 at 10° from [10−1], with a harmonic mean of 40.4."]}, "run_times": {"this_property": ["r²SCAN single point with band energies, 20 runs (20 atoms, 192 k-points, spin-polarised): from 69 s (bands at 176 k-points) to 12 min (bands at 320 k-points) on 16 vCPUs, summing to 83 min.", "BoltzTraP2, band interpolation and Boltzmann transport, 5 runs (20 atoms, 36 bands): from 4 s (55 irreducible k-points) to 37 s (2,538 irreducible k-points) on 4 vCPUs, summing to 64 s.", "Together these used 22 vCPU-hours."]}}